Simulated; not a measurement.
{"material": "amorphous Si₇₅Y₁₉Al₆ oxide", "family": "silicate, aluminate and oxynitride glasses", "design": {"Al": 6, "Mg": 0, "Sr": 0, "La": 0, "Y": 19, "Sc": 0, "Ta": 0, "Ti": 0, "nitrogen": 0}, "nominal_atomic_percent": {"Si": 26.09, "Y": 6.61, "Al": 2.09, "O": 65.22}, "method": "One small cell of this glass, which a learned potential quenched from the melt. r²SCAN in the DFT code relaxed the atoms without spin, in a cell whose volume the potential had set, and HSE06 was run on the result. A gap lies between a cell's highest filled and lowest empty levels at Γ, so tail and defect states count. The formation energy is from the elements' crystals and O₂ and N₂ molecules, with no correction. The quench is many orders of magnitude faster than any real melt's, and the glass has no hydrogen or pores, so a deposited film may be denser or lighter. This composition may crystallise or unmix when it is really melted.", "check_against_measurements": "None of these values has been checked against measurements.", "atoms_in_the_cell": {"Al": 2, "O": 54, "Si": 21, "Y": 6}, "shows_crystalline_order": false, "formation_energy_ev_per_atom": -3.089, "r2scan_gap_ev": 5.194, "hse06_gap_ev": 6.299, "relaxation": {"converged": true, "steps": 7, "energy_change_ev": -0.114, "largest_force_left_ev_per_angstrom": 0.023}, "structure_from_the_learned_potential": {"cubic_cell_side_angstrom": 10.656, "positions_angstrom": {"Al": [[5.786, 9.201, 4.899], [1.805, 9.875, 0.999]], "O": [[0.932, 6.707, 5.378], [6.116, 10.639, 0.321], [4.925, 4.376, 7.545], [7.829, 1.514, 9.586], [8.817, 10.436, 0.527], [7.129, 4.382, 2.029], [10.033, 8.225, 0.115], [5.636, 5.561, 10.178], [1.625, 8.153, 1.455], [1.448, 10.112, 4.854], [0.982, 10.55, 2.357], [9.514, 9.91, 8.685], [5.445, 1.291, 6.899], [10.317, 8.773, 6.497], [9.606, 3.2, 2.192], [10.384, 2.582, 9.432], [4.494, 10.353, 8.912], [1.792, 1.983, 5.034], [5.56, 8.254, 10.527], [7.373, 1.82, 1.542], [2.194, 2.952, 2.519], [4.258, 1.412, 1.69], [1.464, 7.32, 9.642], [2.932, 0.34, 6.972], [2.755, 5.069, 9.051], [3.914, 7.387, 8.533], [5.34, 6.195, 2.035], [9.005, 6.819, 5.444], [3.547, 9.688, 0.63], [8.495, 3.754, 10.61], [2.254, 2.401, 0.09], [8.227, 3.399, 7.875], [8.6, 0.202, 6.427], [4.771, 9.582, 3.523], [4.176, 3.945, 1.078], [3.285, 6.899, 4.17], [7.11, 10.224, 4.332], [7.674, 6.566, 3.305], [10.358, 8.551, 3.865], [6.914, 7.114, 8.511], [7.526, 6.76, 0.661], [3.074, 5.64, 6.515], [0.808, 10.399, 10.284], [6.429, 7.635, 5.287], [3.401, 6.452, 0.439], [0.47, 0.597, 7.002], [7.455, 2.012, 4.702], [4.228, 2.681, 4.233], [2.109, 4.503, 4.465], [2.488, 3.047, 7.538], [6.838, 5.215, 5.624], [0.408, 5.777, 0.874], [9.669, 0.43, 4.075], [4.995, 9.375, 6.459]], "Si": [[7.527, 6.473, 4.919], [2.901, 6.634, 9.479], [9.943, 9.738, 10.232], [6.502, 6.989, 10.033], [3.296, 2.599, 1.324], [4.617, 5.418, 0.741], [0.668, 7.282, 0.432], [10.335, 7.699, 5.267], [8.761, 2.837, 9.251], [2.348, 5.978, 5.075], [8.179, 3.284, 1.508], [2.665, 3.027, 4.122], [4.901, 9.737, 10.356], [7.012, 5.992, 1.988], [1.74, 0.634, 5.89], [0.258, 10.09, 3.701], [3.304, 4.409, 7.637], [7.527, 0.728, 0.291], [9.858, 10.158, 7.145], [4.559, 0.036, 7.294], [8.249, 0.609, 4.874]], "Y": [[6.569, 3.156, 6.538], [3.764, 7.988, 2.416], [1.611, 1.594, 8.828], [5.58, 1.176, 3.32], [0.445, 3.675, 0.797], [5.344, 6.66, 7.078]]}}, "structure_relaxed_by_dft": {"cubic_cell_side_angstrom": 10.656, "positions_angstrom": {"Al": [[5.818, 9.207, 4.886], [1.808, 9.875, 0.988]], "O": [[0.924, 6.707, 5.375], [6.126, 10.625, 0.298], [4.94, 4.426, 7.535], [7.806, 1.538, 9.557], [8.835, 10.46, 0.495], [7.115, 4.342, 2.04], [10.027, 8.235, 0.106], [5.609, 5.553, 10.166], [1.612, 8.156, 1.46], [1.464, 10.089, 4.842], [0.99, 10.56, 2.352], [9.522, 9.935, 8.67], [5.458, 1.316, 6.956], [10.288, 8.789, 6.458], [9.589, 3.165, 2.258], [10.377, 2.567, 9.414], [4.52, 10.321, 8.906], [1.795, 1.96, 5.044], [5.548, 8.233, 10.582], [7.379, 1.801, 1.525], [2.186, 2.926, 2.534], [4.246, 1.417, 1.669], [1.456, 7.327, 9.638], [2.958, 0.338, 6.961], [2.778, 5.075, 9.068], [3.93, 7.405, 8.563], [5.321, 6.154, 2.027], [9.003, 6.819, 5.409], [3.548, 9.686, 0.628], [8.566, 3.73, 10.647], [2.22, 2.388, 0.096], [8.238, 3.449, 7.89], [8.599, 0.258, 6.432], [4.788, 9.572, 3.506], [4.12, 3.944, 1.058], [3.268, 6.892, 4.177], [7.121, 10.251, 4.339], [7.655, 6.547, 3.287], [10.369, 8.552, 3.838], [6.914, 7.14, 8.546], [7.519, 6.713, 0.656], [3.051, 5.668, 6.544], [0.821, 10.406, 10.274], [6.435, 7.634, 5.265], [3.377, 6.467, 0.456], [0.49, 0.587, 6.996], [7.457, 2.032, 4.714], [4.224, 2.632, 4.249], [2.135, 4.49, 4.488], [2.538, 3.056, 7.553], [6.846, 5.22, 5.631], [0.375, 5.791, 0.887], [9.678, 0.429, 4.08], [5.021, 9.391, 6.443]], "Si": [[7.521, 6.469, 4.904], [2.903, 6.644, 9.479], [9.96, 9.748, 10.211], [6.482, 6.973, 10.049], [3.262, 2.585, 1.324], [4.577, 5.407, 0.723], [0.661, 7.28, 0.423], [10.331, 7.704, 5.24], [8.759, 2.848, 9.245], [2.339, 5.972, 5.101], [8.19, 3.256, 1.531], [2.662, 3.005, 4.139], [4.902, 9.718, 10.359], [6.991, 5.955, 1.985], [1.761, 0.602, 5.89], [0.265, 10.091, 3.696], [3.324, 4.434, 7.651], [7.528, 0.731, 0.258], [9.854, 10.177, 7.122], [4.589, 0.041, 7.296], [8.256, 0.636, 4.871]], "Y": [[6.578, 3.175, 6.55], [3.762, 7.956, 2.429], [1.599, 1.631, 8.811], [5.572, 1.171, 3.303], [0.378, 3.688, 0.815], [5.372, 6.694, 7.09]]}}, "run_times": ["a learned potential's quench at 7 K/ps in LAMMPS, 4 melts to a run, 4 runs (400 to 402 atoms): 3,892 to 8,270 s each on 4 vCPUs (AMD EPYC).", "a learned potential's quench of 6 small cells in LAMMPS (78 atoms): 464 s on 4 vCPUs (AMD EPYC).", "r²SCAN relaxation, 6 runs (78 to 83 atoms): 27 to 90 s each on 16 vCPUs (AMD EPYC).", "r²SCAN single point, 6 runs (78 to 83 atoms): 6 to 12 s each on 16 vCPUs (AMD EPYC).", "HSE06 single point, 6 runs (78 to 83 atoms): 15 to 22 s each on 16 vCPUs (AMD EPYC, Intel Xeon)."]}